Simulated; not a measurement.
{"material": "Fm-3m Rh₂P(111) on P-3m1 ZrSe₂(0001)", "family": "metals on semiconductors and insulators", "design": {"substrate": "ZrSe2", "film": "Rh2P", "fit": 1}, "method": "One abrupt interface between two stoichiometric slabs in vacuum, at 0 K, with the film strained to the substrate. Indices are on the axes of each space group's standard setting. Each crystal was relaxed beforehand in r²SCAN+rVV10 in VASP. The learned potential PET-MAD ranked its faces and endings, and with D3 chose the arrangement, and but for magnetic metals and some other magnets set the film's thinning and inner displacements and each slab's far face, which DFT holds as they are. r²SCAN+rVV10 in our DFT code (PAW, 480 eV, dipole correction) relaxed up to 6 Å on each side of the interface, and the same atoms of each slab alone, for up to three pairs of endings. The values are those of the pair with the highest work of separation less the cost of its two cuts, which is the potential's less what the bare slabs gain in DFT. Band edges are those of the unstrained bulk crystals in HSE06, plus any spin–orbit shift from r²SCAN in VASP, lined up by the atoms' potentials in each slab's middle, and followed to the interface along any field there.", "check_against_measurements": {"summary": "The barriers were compared with published measurements on 249 pairs, whatever face was measured and with a pair's two barriers related by its measured gap, and were 0.45 eV off for electrons and 0.53 for holes (root mean square), with the largest misses on wide gaps. Their differences between two substrates under one metal beat predicting none, though for electrons only narrowly without the gaps of over 5 eV, but those between two metals on one substrate didn't: they were 0.44 eV off against 0.38, though 70% of those measured at 0.2 eV or more had the right sign. The works were compared with those of 62 pairs, mostly from liquid drops on ceramics or glass and then raised by 28% (the median by which the solid metals' calculated surface energies exceed their liquids' measured surface tensions), and were 0.76 J/m² too high on average, most of all on nitrides, SiC and diamond, and their differences were worse than predicting none (1.04 against 0.54 J/m²). The dipole is unchecked. Where two metals' barriers were calculated to differ by 0.65 eV or more, the measured difference was typically a third of that, so a ranking of metals is the calculation's, and may not hold in real contacts. The 25 electron barriers that were calculated at 0.6 eV or less, with 1.5 eV or more for holes, were 0.5 eV too low on average. About a fifth of the library was added after this comparison: most of its magnets, ordered alloys and semimetals, every crystal of over 24 atoms, and those with Pr, Nd or a noble gas. Eleven electron barriers with those metals, seven of them Cr's, were then 0.77 eV off, or 0.43 without Cr on BN, which was 2.2 eV too low. Three more were stopped unfinished.", "properties": {"electron barrier": {"bar": "missed, with an error in a change of substrate of 0.63 eV, against a bar of 0.40 and 1.31 for predicting no change", "least_change_taken_as_resolved": "0.65 eV"}, "hole barrier": {"bar": "missed, with an error in a change of substrate of 0.80 eV, against a bar of 0.40 and 1.71 for predicting no change", "least_change_taken_as_resolved": "0.8 eV"}}, "failed": {"a barrier's change between two metals on one substrate": "an error of 0.44 eV, against a bar of 0.40 and 0.38 for predicting no change", "work of separation": "an error in a change of 1.04 J/m², against a bar of 0.45 and 0.54 for predicting no change"}}, "known_limit": "Against measurements of liquid metals on crystals with a gap, this method's works of separation did worse than predicting no change. They are those of ideal, clean faces, and can be many times the measured ones, above all on diamond, SiC and nitrides.", "warnings": ["Nothing tests how far the two crystals would react in time, or whether this interface could be grown. Other faces, endings or oxygen contents can give very different values."], "caution": "Some of these results are doubtful; see the notes after them.", "substrate": {"formula": "ZrSe2", "space_group": "P-3m1", "lattice_lengths_A": [3.796, 3.796, 6.192], "face": "(0001)", "cells_in_the_ending": 1, "outer_planes_before_relaxing": "Se, Zr at 1.6 Å", "on_the_relaxed_bare_face": "each element's outermost atom lies at a depth of 0.0 Å for Se and 1.6 Å for Zr", "hse06_gap_eV": 0.85, "r2scan_rvv10_gap_without_spin_orbit_coupling_eV": 0.6, "spin_orbit_coupling_included": true, "bare_ionisation_energy_eV": 5.94, "bare_electron_affinity_eV": 5.09}, "film": {"formula": "Rh2P", "space_group": "Fm-3m", "lattice_lengths_A": [5.498, 5.498, 5.498], "face": "(111)", "cells_in_the_ending": 1, "outer_planes_before_relaxing": "Rh, P at 0.8 Å, Rh at 1.6 Å", "on_the_relaxed_bare_face": "each element's outermost atom lies at a depth of 0.0 Å for Rh and 0.8 Å for P", "note": "The lattice lengths are the unstrained crystal's, and the bare levels the strained film's.", "bare_work_function_eV": 4.66}, "fit": "1 cell of Rh₂P(111) on 1 of ZrSe₂(0001), with [1-10] along [11-20], in 12.5 Å² and 24 atoms; the film is strained by −2.4% and −2.4% in the plane and +3.4% along its normal", "values": {"electron_barrier_eV": 0.14, "hole_barrier_eV": 0.71, "work_of_separation_J_per_m2": 1.23, "shortest_distance_across_A": 2.5, "interface_dipole_eV": -0.57}, "standard_errors": {"electron_barrier_eV": 0.2, "hole_barrier_eV": 0.2, "interface_dipole_eV": 0.2}, "definitions": {"electron_barrier_eV": "The substrate's conduction edge less the Fermi level.", "hole_barrier_eV": "The Fermi level less the substrate's valence edge.", "work_of_separation_J_per_m2": "The energy to part the interface into two relaxed slabs, with the film still strained.", "shortest_distance_across_A": "The shortest distance between an atom of the substrate and one of the film.", "interface_dipole_eV": "How far joining raises the film's levels against the substrate's, from where a common vacuum level puts them.", "standard_errors": "Rough allowances for tied endings, a field in a slab, charge in r²SCAN's bands or a semimetal's gap on the k-mesh. They aren't statistical, and leave out the method's own error."}, "search": ["the learned potential PET-MAD, with D3's dispersion, relaxed 32 placings, and has a work of separation of 1.43 J/m² for this one", "ZrSe₂ ends, before relaxing and in one cell of its face, in Se, Zr at 1.6 Å", "Rh₂P ends, before relaxing and in one cell of its face, in Rh, P at 0.8 Å, Rh at 1.6 Å"], "other_endings": [], "bonding": "shortest distance across 2.50 Å (Rh–Se, the film's atom first); contacts within 1.17 times their covalent radii and 0.7 Å of both atoms' shortest: Rh–Se 8.0 per nm² at 2.50 Å", "structure": {"cell_A": [[3.796, 0.0, 0.0], [-1.898, 3.287, 0.0], [0.0, 0.0, 50.4]], "symbols": "Se Zr Se Se Zr Se Se Zr Se Se Zr Se Rh P Rh Rh P Rh Rh P Rh Rh P Rh", "substrate_atoms": 12, "positions_from_the_learned_potential_A": [[1.9, 1.1, 7.49], [1.89, 3.28, 9.05], [-0.0, 2.19, 10.61], [1.9, 1.1, 13.63], [0.0, 0.0, 15.19], [-0.0, 2.19, 16.76], [1.9, 1.1, 19.82], [0.0, 0.0, 21.39], [-0.0, 2.19, 22.95], [1.9, 1.11, 25.92], [0.0, 0.01, 27.45], [0.0, 2.21, 29.05], [0.01, 0.02, 42.91], [1.91, 1.12, 42.13], [0.01, 2.22, 41.29], [1.9, 1.12, 39.69], [0.0, 2.22, 38.87], [0.0, 0.02, 38.05], [0.0, 2.22, 36.44], [0.0, 0.03, 35.62], [1.9, 1.12, 34.8], [0.0, 0.02, 33.2], [1.9, 1.12, 32.35], [0.0, 2.22, 31.53]], "relaxed_positions_A": [[1.9, 1.1, 7.49], [1.89, 3.28, 9.05], [-0.0, 2.19, 10.61], [1.9, 1.1, 13.63], [0.0, 0.0, 15.19], [0.0, 2.19, 16.76], [1.9, 1.1, 19.82], [0.0, 0.0, 21.39], [0.0, 2.19, 22.95], [1.91, 1.1, 25.91], [0.01, 0.01, 27.45], [0.0, 2.21, 29.05], [0.01, 0.02, 42.96], [1.91, 1.12, 42.17], [0.01, 2.21, 41.34], [1.91, 1.12, 39.74], [0.01, 2.21, 38.91], [0.01, 0.02, 38.09], [0.01, 2.21, 36.47], [0.0, 0.02, 35.64], [1.9, 1.12, 34.82], [0.0, 0.02, 33.2], [1.9, 1.12, 32.35], [0.01, 2.21, 31.55]], "largest_force_eV_per_A": 0.024}, "notes_on_the_results": {"warnings": ["The Fermi level has reached r²SCAN's own conduction band, whose carriers hold it back, so the barriers are less sure. The edges are read just behind the relaxed atoms."]}, "run_times": ["structure search with the learned potential PET-MAD and D3 (24 atoms): 54 s on 16 vCPUs (AMD EPYC).", "r²SCAN+rVV10 potentials and edges of a bulk crystal in our DFT code (3 atoms): 6 s on 16 vCPUs (AMD EPYC).", "HSE06 band edges of a bulk crystal in our DFT code (3 atoms): 7 s on 16 vCPUs (AMD EPYC).", "r²SCAN+rVV10 relaxation of a slab in our DFT code, 3 runs (12 to 24 atoms): 30 to 101 s each on 16 vCPUs (Intel Xeon).", "r²SCAN+rVV10 single point of a slab in our DFT code, 3 runs (12 to 24 atoms): 13 to 75 s each on 16 vCPUs (Intel Xeon)."]}